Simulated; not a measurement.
{"material": "P-4m2 AlGaAs₂(100) [zincblende (110)] on Fm-3m Mg₂Ge(111)", "family": "junctions of semiconductors and insulators", "design": {"substrate": "Mg2Ge", "film": "AlGaAs2", "fit": 1}, "method": "One abrupt interface between two stoichiometric slabs in vacuum, at 0 K, with the film strained to the substrate. Indices are on the axes of each space group's standard setting. Each crystal was relaxed beforehand in r²SCAN+rVV10 in VASP. The learned potential PET-MAD ranked its faces and endings, and with D3 chose the arrangement, and but for magnetic metals and some other magnets set the film's thinning and inner displacements and each slab's far face, which DFT holds as they are. r²SCAN+rVV10 in our DFT code (PAW, 480 eV, dipole correction) relaxed up to 6 Å on each side of the interface, and the same atoms of each slab alone, for up to three pairs of endings. The values are those of the pair with the highest work of separation less the cost of its two cuts, which is the potential's less what the bare slabs gain in DFT. Band edges are those of the unstrained bulk crystals in HSE06, plus any spin–orbit shift from r²SCAN in VASP, lined up by the atoms' potentials in each slab's middle, and followed to the interface along any field there.", "check_against_measurements": {"summary": "The valence offsets were compared with published measurements on 103 pairs, whatever face was measured, and the conduction offsets on 40, many of them derived from measured gaps. They were 0.91 and 0.93 eV off (root mean square). Half of the valence offsets were within 0.38 eV, but 19 missed by over 1 eV, and the worst by 3.9 eV. Sorted afterwards, those with a face that is said to be made neutral by a partly filled plane, or with a warning of a field, did no better than predicting no change, and those with a gap of over 6 eV were about 1.2 eV off. The work and the dipole are unchecked. About a fifth of the library was added after this comparison: most of its magnets, ordered alloys and semimetals, every crystal of over 24 atoms, and those with Pr, Nd or a noble gas.", "properties": {"valence offset": {"bar": "missed, with a mean error in a change of 0.92 eV, against a bar of 0.35 and 1.76 for predicting no change", "least_change_taken_as_resolved": "0.95 eV"}, "conduction offset": {"bar": "missed, with a mean error in a change of 0.70 eV, against a bar of 0.35 and 1.42 for predicting no change", "least_change_taken_as_resolved": "0.95 eV"}}}, "known_limit": "Our DFT code often warns that a k-mesh, which is shifted off Γ, lacks the crystal's symmetry. For 107 bulk crystals with that warning, the HSE06 gaps were within 0.1 eV of VASP's. Its effect on the slabs is untested.", "warnings": ["Under this face, AlGaAs₂'s ordered cell has planes with unlike shares of Ga and Al, where a random alloy's are alike. So its bare levels and the values belong to this ordering and ending, and needn't be the alloy's.", "AlGaAs₂ is a small ordered cell, which stands for a crystal whose mixed atoms are usually disordered. Its gap and band edges may differ from a random one's by a few tenths of an eV.", "Nothing tests how far the two crystals would react in time, or whether this interface could be grown. Other faces, endings or oxygen contents can give very different values."], "substrate": {"formula": "Mg2Ge", "space_group": "Fm-3m", "lattice_lengths_A": [6.343, 6.343, 6.343], "face": "(111)", "cells_in_the_ending": 1, "outer_planes_before_relaxing": "Mg, Ge at 0.9 Å, Mg at 1.8 Å", "on_the_relaxed_bare_face": "each element's outermost atom lies at a depth of 0.0 Å for Mg and 0.7 Å for Ge", "hse06_gap_eV": 0.42, "r2scan_rvv10_gap_without_spin_orbit_coupling_eV": 0.39, "spin_orbit_coupling_included": true, "bare_ionisation_energy_eV": 3.28, "bare_electron_affinity_eV": 2.86}, "film": {"formula": "AlGaAs2", "space_group": "P-4m2", "lattice_lengths_A": [3.996, 3.996, 5.672], "face": "(100)", "cells_in_the_ending": 1, "outer_planes_before_relaxing": "AlAs, GaAs at 2.0 Å", "on_the_relaxed_bare_face": "each element's outermost atom lies at a depth of 0.0 Å for As, 0.7 Å for Al and 2.2 Å for Ga", "note": "The lattice lengths are the unstrained crystal's, and the bare levels the strained film's.", "hse06_gap_eV": 1.75, "r2scan_rvv10_gap_without_spin_orbit_coupling_eV": 1.46, "spin_orbit_coupling_included": true, "bare_ionisation_energy_eV": 5.33, "bare_electron_affinity_eV": 3.58}, "fit": "4 cells of AlGaAs₂(100) on 5 of Mg₂Ge(111), with [010] along [1-21], in 87.1 Å² and 201 atoms; the film is strained by −1.2% and −2.8% in the plane and +1.1% along its normal", "values": {"valence_offset_eV": -0.5, "conduction_offset_eV": 0.82, "work_of_separation_J_per_m2": 0.76, "shortest_distance_across_A": 2.51, "interface_dipole_eV": 1.55, "alignment": "straddling (type I), with the lower conduction edge in Mg₂Ge and the higher valence edge in Mg₂Ge"}, "standard_errors": {}, "definitions": {"valence_offset_eV": "The film's valence edge less the substrate's.", "conduction_offset_eV": "The film's conduction edge less the substrate's.", "work_of_separation_J_per_m2": "The energy to part the interface into two relaxed slabs, with the film still strained.", "shortest_distance_across_A": "The shortest distance between an atom of the substrate and one of the film.", "interface_dipole_eV": "How far joining raises the film's levels against the substrate's, from where a common vacuum level puts them."}, "search": ["the learned potential PET-MAD, with D3's dispersion, relaxed 32 placings of 2 pairs of endings, and has a work of separation of 0.81 J/m² for this one", "Mg₂Ge ends, before relaxing and in one cell of its face, in Mg, Ge at 0.9 Å, Mg at 1.8 Å", "AlGaAs₂ ends, before relaxing and in one cell of its face, in AlAs, GaAs at 2.0 Å", "AlGaAs₂'s indices are on its ordered cell's axes, and its (100) is the (110) face of its parent zincblende"], "other_endings": ["in the same DFT with AlGaAs₂ ending in GaAs, AlAs at 2.0 Å, which ranks 0.12 J/m² behind: valence offset −0.78 eV, conduction offset +0.55 eV, dipole +1.39 eV and work of separation 0.63 J/m², with a bare ionisation energy of 5.45 eV for AlGaAs₂ and As–Mg nearest across (its joined cell's furthest atom, of Ga, moved 0.56 Å)"], "bonding": "shortest distance across 2.51 Å (As–Mg, the film's atom first); contacts within 1.17 times their covalent radii and 0.7 Å of both atoms' shortest: As–Mg 5.7 per nm² at 2.51–2.93 Å, Al–Ge 1.1 per nm² at 2.71 Å, Al–Mg 1.1 per nm² at 2.99 Å", "structure": {"cell_A": [[0.0, 7.768, 0.0], [-11.212, -3.884, 0.0], [0.0, 0.0, 61.44]], "symbols": "Mg Ge Mg Mg Ge Mg Mg Ge Mg Mg Ge Mg Mg Ge Mg Mg Ge Mg Mg Ge Mg Mg Ge Mg Mg Ge Mg Mg Ge Mg Mg Ge Mg Mg Ge Mg Mg Ge Mg Mg Ge Mg Mg Ge Mg Mg Ge Mg Mg Ge Mg Mg Ge Mg Mg Ge Mg Mg Ge Mg Mg Ge Mg Mg Ge Mg Mg Ge Mg Mg Ge Mg Mg Ge Mg Mg Ge Mg Mg Ge Mg Mg Ge Mg Mg Ge Mg Mg Ge Mg Mg Ge Mg Mg Ge Mg Mg Ge Mg Mg Ge Mg Mg Ge Mg Ga As Al As Ga As Al As Ga As Al As Ga As Al As Ga As Al As Ga As Al As Ga As Al As Ga As Al As Ga As Al As Ga As Al As Ga As Al As Ga As Al As Ga As Al As Ga As Al As Ga As Al As Ga As Al As Ga As Al As Ga As Al As Ga As Al As Ga As Al As Ga As Al As Ga As Al As Ga As Al As Ga As Al As", "substrate_atoms": 105, "positions_from_the_learned_potential_A": [[-8.97, 2.59, 6.57], [-8.97, -0.0, 7.27], [-6.73, 1.3, 8.27], [-8.97, -0.0, 10.07], [-6.73, 1.29, 11.01], [-8.97, 2.59, 11.91], [-6.73, 1.29, 13.74], [-8.97, 2.59, 14.66], [-8.97, 0.0, 15.57], [-8.97, 2.59, 17.4], [-8.97, 0.0, 18.32], [-6.73, 1.29, 19.23], [-8.97, 0.0, 21.07], [-6.73, 1.29, 21.98], [-8.97, 2.59, 22.9], [-6.73, 1.29, 24.73], [-8.96, 2.56, 25.6], [-8.97, 0.0, 26.55], [-8.94, 2.58, 28.35], [-8.93, 0.02, 29.54], [-6.63, 1.42, 30.3], [-4.49, 2.59, 6.57], [-4.49, -0.0, 7.27], [-2.24, 1.3, 8.27], [-4.48, -0.0, 10.07], [-2.24, 1.29, 11.01], [-4.48, 2.59, 11.91], [-2.24, 1.29, 13.74], [-4.48, 2.59, 14.66], [-4.48, 0.0, 15.57], [-4.48, 2.59, 17.4], [-4.48, 0.0, 18.32], [-2.24, 1.29, 19.23], [-4.48, 0.0, 21.07], [-2.24, 1.29, 21.98], [-4.48, 2.59, 22.9], [-2.24, 1.29, 24.73], [-4.47, 2.59, 25.66], [-4.45, 0.0, 26.6], [-4.46, 2.58, 28.44], [-4.32, 0.06, 29.41], [-1.83, 1.25, 30.45], [-6.73, -1.29, 6.57], [-6.73, 3.88, 7.27], [-4.48, 5.18, 8.27], [-6.73, 3.88, 10.07], [-4.48, 5.18, 11.01], [-6.73, -1.29, 11.91], [-4.48, 5.18, 13.74], [-6.73, -1.29, 14.66], [-6.73, 3.88, 15.57], [-6.73, -1.29, 17.4], [-6.73, 3.88, 18.32], [-4.48, 5.18, 19.23], [-6.73, 3.88, 21.07], [-4.48, 5.18, 21.98], [-6.73, -1.29, 22.9], [-4.48, 5.18, 24.73], [-6.72, -1.27, 25.66], [-6.74, 3.89, 26.56], [-6.77, -1.25, 28.43], [-6.8, 3.89, 29.21], [-4.66, 5.24, 29.98], [-0.0, 2.59, 6.57], [-0.0, -0.0, 7.27], [-8.97, -2.59, 8.27], [-11.21, 3.88, 10.07], [-8.97, -2.59, 11.01], [-0.0, 2.59, 11.91], [-8.97, -2.59, 13.74], [-11.21, -1.29, 14.66], [0.0, 0.0, 15.57], [-11.21, -1.29, 17.4], [0.0, 0.0, 18.32], [-8.97, -2.59, 19.23], [0.0, 0.0, 21.07], [-8.97, -2.59, 21.98], [-11.21, -1.29, 22.9], [-8.97, -2.59, 24.73], [-0.01, 2.62, 25.67], [-11.21, 3.87, 26.46], [-0.01, 2.59, 28.43], [-11.17, 3.88, 29.05], [-9.02, -2.67, 30.11], [-2.24, 6.47, 6.57], [-2.24, 3.88, 7.27], [-11.21, 1.3, 8.27], [-2.24, 3.88, 10.07], [-11.21, 1.29, 11.01], [-2.24, 6.47, 11.91], [-0.0, 5.18, 13.74], [-2.24, 6.47, 14.66], [-2.24, 3.88, 15.57], [-2.24, 6.47, 17.4], [-2.24, 3.88, 18.32], [-0.0, 5.18, 19.23], [-2.24, 3.88, 21.07], [0.0, 5.18, 21.98], [-2.24, 6.47, 22.9], [0.0, 5.18, 24.73], [-2.26, 6.44, 25.62], [-2.28, 3.88, 26.61], [-2.22, 6.55, 28.36], [-2.32, 3.85, 29.62], [-0.1, 5.34, 30.12], [-1.28, 1.73, 54.15], [-8.07, -0.21, 54.87], [-9.24, -0.21, 52.7], [-10.68, -2.16, 52.56], [-0.87, 1.72, 50.55], [-7.92, -0.22, 50.61], [-9.26, -0.22, 48.56], [-10.68, -2.16, 48.56], [-0.85, 1.71, 46.54], [-7.89, -0.23, 46.54], [-9.26, -0.22, 44.52], [-10.68, -2.16, 44.52], [-0.85, 1.71, 42.5], [-7.89, -0.23, 42.5], [-9.26, -0.22, 40.48], [-10.68, -2.16, 40.48], [-0.85, 1.71, 38.46], [-7.89, -0.23, 38.46], [-9.22, -0.22, 36.39], [-10.66, -2.16, 36.47], [-0.81, 1.69, 34.46], [-7.88, -0.24, 34.31], [-9.29, -0.21, 32.24], [-10.82, -2.15, 32.29], [-6.89, -2.15, 54.15], [-2.46, -0.21, 54.87], [-3.64, -0.21, 52.7], [-5.07, 5.61, 52.56], [-6.48, -2.16, 50.55], [-2.32, -0.22, 50.61], [-3.65, -0.22, 48.56], [-5.08, 5.61, 48.56], [-6.46, -2.17, 46.54], [-2.29, -0.23, 46.54], [-3.65, -0.22, 44.52], [-5.08, 5.61, 44.52], [-6.46, -2.17, 42.5], [-2.29, -0.23, 42.5], [-3.65, -0.22, 40.48], [-5.08, 5.61, 40.48], [-6.46, -2.17, 38.46], [-2.29, -0.23, 38.46], [-3.6, -0.21, 36.39], [-5.03, 5.61, 36.48], [-6.41, -2.15, 34.49], [-2.31, -0.21, 34.28], [-3.92, -0.21, 32.28], [-5.13, 5.52, 32.46], [-1.28, 5.61, 54.15], [-8.07, 3.67, 54.87], [-9.24, 3.67, 52.7], [-10.68, 1.73, 52.56], [-0.87, 5.61, 50.55], [-7.92, 3.67, 50.61], [-9.26, 3.67, 48.56], [-10.68, 1.73, 48.56], [-0.85, 5.59, 46.54], [-7.89, 3.65, 46.54], [-9.26, 3.67, 44.52], [-10.68, 1.73, 44.52], [-0.85, 5.59, 42.5], [-7.89, 3.65, 42.5], [-9.26, 3.67, 40.48], [-10.68, 1.73, 40.48], [-0.85, 5.59, 38.46], [-7.89, 3.65, 38.46], [-9.28, 3.65, 36.5], [-10.7, 1.7, 36.46], [-0.93, 5.59, 34.5], [-7.84, 3.67, 34.54], [-9.55, 3.69, 32.91], [-10.73, 1.69, 32.55], [-6.89, 1.73, 54.15], [-2.46, 3.67, 54.87], [-3.64, 3.67, 52.7], [-5.07, 1.73, 52.56], [-6.48, 1.72, 50.55], [-2.32, 3.67, 50.61], [-3.65, 3.67, 48.56], [-5.08, 1.73, 48.56], [-6.46, 1.71, 46.54], [-2.29, 3.65, 46.54], [-3.65, 3.67, 44.52], [-5.08, 1.73, 44.52], [-6.46, 1.71, 42.5], [-2.29, 3.65, 42.5], [-3.65, 3.67, 40.48], [-5.08, 1.73, 40.48], [-6.46, 1.71, 38.46], [-2.29, 3.65, 38.46], [-3.64, 3.64, 36.42], [-5.07, 1.7, 36.47], [-6.43, 1.7, 34.47], [-2.27, 3.6, 34.37], [-3.58, 3.65, 32.3], [-5.2, 1.81, 32.42]], "relaxed_positions_A": [[-8.97, 2.59, 6.57], [-8.97, -0.0, 7.27], [-6.73, 1.3, 8.27], [-8.97, -0.0, 10.07], [-6.73, 1.29, 11.01], [-8.97, 2.59, 11.91], [-6.73, 1.29, 13.74], [-8.97, 2.59, 14.66], [-8.97, 0.0, 15.57], [-8.97, 2.59, 17.4], [-8.97, 0.0, 18.32], [-6.73, 1.29, 19.23], [-8.97, 0.0, 21.07], [-6.73, 1.29, 21.98], [-8.97, 2.59, 22.9], [-6.73, 1.29, 24.73], [-8.97, 2.55, 25.6], [-8.96, -0.01, 26.56], [-8.95, 2.58, 28.35], [-8.94, 0.02, 29.56], [-6.64, 1.42, 30.31], [-4.49, 2.59, 6.57], [-4.49, -0.0, 7.27], [-2.24, 1.3, 8.27], [-4.48, -0.0, 10.07], [-2.24, 1.29, 11.01], [-4.48, 2.59, 11.91], [-2.24, 1.29, 13.74], [-4.48, 2.59, 14.66], [-4.48, 0.0, 15.57], [-4.48, 2.59, 17.4], [-4.48, 0.0, 18.32], [-2.24, 1.29, 19.23], [-4.48, 0.0, 21.07], [-2.24, 1.29, 21.98], [-4.48, 2.59, 22.9], [-2.24, 1.29, 24.73], [-4.48, 2.58, 25.67], [-4.44, -0.0, 26.59], [-4.45, 2.57, 28.47], [-4.33, 0.05, 29.42], [-1.82, 1.25, 30.44], [-6.73, -1.29, 6.57], [-6.73, 3.88, 7.27], [-4.48, 5.18, 8.27], [-6.73, 3.88, 10.07], [-4.48, 5.18, 11.01], [-6.73, -1.29, 11.91], [-4.48, 5.18, 13.74], [-6.73, -1.29, 14.66], [-6.73, 3.88, 15.57], [-6.73, -1.29, 17.4], [-6.73, 3.88, 18.32], [-4.48, 5.18, 19.23], [-6.73, 3.88, 21.07], [-4.48, 5.18, 21.98], [-6.73, -1.29, 22.9], [-4.48, 5.18, 24.73], [-6.71, -1.27, 25.68], [-6.75, 3.88, 26.55], [-6.79, -1.26, 28.45], [-6.8, 3.88, 29.21], [-4.66, 5.23, 29.98], [-0.0, 2.59, 6.57], [-0.0, -0.0, 7.27], [-8.97, -2.59, 8.27], [-11.21, 3.88, 10.07], [-8.97, -2.59, 11.01], [0.0, 2.59, 11.91], [-8.97, -2.59, 13.74], [-11.21, -1.29, 14.66], [0.0, 0.0, 15.57], [-11.21, -1.29, 17.4], [0.0, 0.0, 18.32], [-8.97, -2.59, 19.23], [0.0, 0.0, 21.07], [-8.97, -2.59, 21.98], [-11.21, -1.29, 22.9], [-8.97, -2.59, 24.73], [-0.01, 2.63, 25.68], [-11.2, 3.87, 26.47], [-0.02, 2.59, 28.43], [-11.17, 3.87, 29.06], [-9.02, -2.68, 30.11], [-2.24, 6.47, 6.57], [-2.24, 3.88, 7.27], [-11.21, 1.3, 8.27], [-2.24, 3.88, 10.07], [-11.21, 1.29, 11.01], [-2.24, 6.47, 11.91], [0.0, 5.18, 13.74], [-2.24, 6.47, 14.66], [-2.24, 3.88, 15.57], [-2.24, 6.47, 17.4], [-2.24, 3.88, 18.32], [0.0, 5.18, 19.23], [-2.24, 3.88, 21.07], [0.0, 5.18, 21.98], [-2.24, 6.47, 22.9], [0.0, 5.18, 24.73], [-2.26, 6.44, 25.63], [-2.29, 3.88, 26.61], [-2.22, 6.55, 28.38], [-2.33, 3.85, 29.66], [-0.11, 5.33, 30.13], [-1.26, 1.73, 54.17], [-8.05, -0.21, 54.89], [-9.23, -0.21, 52.73], [-10.66, -2.15, 52.59], [-0.85, 1.73, 50.57], [-7.91, -0.21, 50.63], [-9.24, -0.21, 48.58], [-10.67, -2.15, 48.58], [-0.83, 1.71, 46.56], [-7.88, -0.23, 46.56], [-9.24, -0.21, 44.54], [-10.67, -2.15, 44.54], [-0.83, 1.71, 42.53], [-7.88, -0.23, 42.52], [-9.24, -0.21, 40.51], [-10.67, -2.15, 40.51], [-0.83, 1.71, 38.49], [-7.88, -0.23, 38.49], [-9.21, -0.22, 36.4], [-10.66, -2.15, 36.49], [-0.8, 1.69, 34.49], [-7.87, -0.23, 34.31], [-9.29, -0.2, 32.25], [-10.83, -2.13, 32.3], [-6.87, -2.15, 54.17], [-2.45, -0.21, 54.89], [-3.62, -0.21, 52.73], [-5.06, 5.62, 52.59], [-6.46, -2.15, 50.57], [-2.3, -0.21, 50.63], [-3.63, -0.21, 48.58], [-5.06, 5.62, 48.58], [-6.44, -2.17, 46.56], [-2.27, -0.23, 46.56], [-3.63, -0.21, 44.54], [-5.06, 5.62, 44.54], [-6.44, -2.17, 42.53], [-2.27, -0.23, 42.52], [-3.63, -0.21, 40.51], [-5.06, 5.62, 40.51], [-6.44, -2.17, 38.49], [-2.27, -0.23, 38.49], [-3.6, -0.21, 36.4], [-5.03, 5.61, 36.49], [-6.4, -2.15, 34.51], [-2.32, -0.2, 34.28], [-3.95, -0.21, 32.28], [-5.16, 5.52, 32.46], [-1.26, 5.62, 54.17], [-8.05, 3.68, 54.89], [-9.23, 3.67, 52.73], [-10.66, 1.73, 52.59], [-0.85, 5.61, 50.57], [-7.91, 3.67, 50.63], [-9.24, 3.67, 48.58], [-10.67, 1.73, 48.58], [-0.83, 5.6, 46.56], [-7.88, 3.65, 46.56], [-9.24, 3.67, 44.54], [-10.67, 1.73, 44.54], [-0.83, 5.6, 42.53], [-7.88, 3.65, 42.52], [-9.24, 3.67, 40.51], [-10.67, 1.73, 40.51], [-0.83, 5.6, 38.49], [-7.88, 3.65, 38.49], [-9.27, 3.65, 36.51], [-10.69, 1.71, 36.48], [-0.92, 5.61, 34.52], [-7.84, 3.68, 34.54], [-9.57, 3.7, 32.9], [-10.73, 1.7, 32.56], [-6.87, 1.73, 54.17], [-2.45, 3.68, 54.89], [-3.62, 3.67, 52.73], [-5.06, 1.73, 52.59], [-6.46, 1.73, 50.57], [-2.3, 3.67, 50.63], [-3.63, 3.67, 48.58], [-5.06, 1.73, 48.58], [-6.44, 1.71, 46.56], [-2.27, 3.65, 46.56], [-3.63, 3.67, 44.54], [-5.06, 1.73, 44.54], [-6.44, 1.71, 42.53], [-2.27, 3.65, 42.52], [-3.63, 3.67, 40.51], [-5.06, 1.73, 40.51], [-6.44, 1.71, 38.49], [-2.27, 3.65, 38.49], [-3.63, 3.64, 36.43], [-5.07, 1.7, 36.49], [-6.42, 1.72, 34.47], [-2.26, 3.61, 34.38], [-3.56, 3.68, 32.28], [-5.18, 1.83, 32.43]], "largest_force_eV_per_A": 0.025}, "run_times": ["structure search with the learned potential PET-MAD and D3 (201 atoms): 284 s on 16 vCPUs (AMD EPYC).", "r²SCAN+rVV10 potentials and edges of a bulk crystal in our DFT code, 2 runs (3 to 4 atoms): 4 to 7 s each on 16 vCPUs (AMD EPYC, Intel Xeon).", "HSE06 band edges of a bulk crystal in our DFT code, 2 runs (3 to 4 atoms): 9 s each on 16 vCPUs (AMD EPYC).", "r²SCAN+rVV10 relaxation of a slab in our DFT code, 5 runs (96 to 201 atoms): 44 to 424 s each on 16 vCPUs (AMD EPYC, Intel Xeon).", "r²SCAN+rVV10 single point of a slab in our DFT code, 5 runs (96 to 201 atoms): 68 to 610 s each on 16 vCPUs (AMD EPYC)."]}